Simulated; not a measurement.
{"material": "Fm-3m Cu(111) on Fm-3m PbSe(111)", "family": "metals on semiconductors and insulators", "design": {"substrate": "PbSe", "film": "Cu", "fit": 1}, "method": "One abrupt interface between two stoichiometric slabs in vacuum, at 0 K, with the film strained to the substrate. Indices are on the axes of each space group's standard setting. Each crystal was relaxed beforehand in r²SCAN+rVV10 in VASP. The learned potential PET-MAD ranked its faces and endings, and with D3 chose the arrangement, and but for magnetic metals and some other magnets set the film's thinning and inner displacements and each slab's far face, which DFT holds as they are. r²SCAN+rVV10 in our DFT code (PAW, 480 eV, dipole correction) relaxed up to 6 Å on each side of the interface, and the same atoms of each slab alone, for up to three pairs of endings. The values are those of the pair with the highest work of separation less the cost of its two cuts, which is the potential's less what the bare slabs gain in DFT. Band edges are those of the unstrained bulk crystals in HSE06, plus any spin–orbit shift, lined up by the atoms' potentials in each slab's middle, and followed to the interface along any field there. The spin–orbit shifts of PbSe are HSE06's own, on that build. They're how far the whole zone's edges move, against the mean potential, when the coupling is turned on.", "check_against_measurements": {"summary": "The barriers were compared with published measurements on 249 pairs, whatever face was measured and with a pair's two barriers related by its measured gap, and were 0.45 eV off for electrons and 0.53 for holes (root mean square), with the largest misses on wide gaps. Their differences between two substrates under one metal beat predicting none, though for electrons only narrowly without the gaps of over 5 eV, but those between two metals on one substrate didn't: they were 0.44 eV off against 0.38, though 70% of those measured at 0.2 eV or more had the right sign. The works were compared with those of 62 pairs, mostly from liquid drops on ceramics or glass and then raised by 28% (the median by which the solid metals' calculated surface energies exceed their liquids' measured surface tensions), and were 0.76 J/m² too high on average, most of all on nitrides, SiC and diamond, and their differences were worse than predicting none (1.04 against 0.54 J/m²). The dipole is unchecked. Where two metals' barriers were calculated to differ by 0.65 eV or more, the measured difference was typically a third of that, so a ranking of metals is the calculation's, and may not hold in real contacts. The 25 electron barriers that were calculated at 0.6 eV or less, with 1.5 eV or more for holes, were 0.5 eV too low on average. About a fifth of the library was added after this comparison: most of its magnets, ordered alloys and semimetals, every crystal of over 24 atoms, and those with Pr, Nd or a noble gas. Eleven electron barriers with those metals, seven of them Cr's, were then 0.77 eV off, or 0.43 without Cr on BN, which was 2.2 eV too low. Three more were stopped unfinished.", "properties": {"electron barrier": {"bar": "missed, with an error in a change of substrate of 0.63 eV, against a bar of 0.40 and 1.31 for predicting no change", "least_change_taken_as_resolved": "0.65 eV"}, "hole barrier": {"bar": "missed, with an error in a change of substrate of 0.80 eV, against a bar of 0.40 and 1.71 for predicting no change", "least_change_taken_as_resolved": "0.8 eV"}}, "failed": {"a barrier's change between two metals on one substrate": "an error of 0.44 eV, against a bar of 0.40 and 0.38 for predicting no change", "work of separation": "an error in a change of 1.04 J/m², against a bar of 0.45 and 0.54 for predicting no change"}}, "known_limit": "Against measurements of liquid metals on crystals with a gap, this method's works of separation did worse than predicting no change. They are those of ideal, clean faces, and can be many times the measured ones, above all on diamond, SiC and nitrides. Our DFT code often warns that a k-mesh, which is shifted off Γ, lacks the crystal's symmetry. For 107 bulk crystals with that warning, the HSE06 gaps were within 0.1 eV of VASP's. Its effect on the slabs is untested.", "warnings": ["Nothing tests how far the two crystals would react in time, or whether this interface could be grown. Other faces, endings or oxygen contents can give very different values."], "caution": "Some of these results are doubtful; see the notes after them.", "substrate": {"formula": "PbSe", "space_group": "Fm-3m", "lattice_lengths_A": [6.145, 6.145, 6.145], "face": "(111)", "cells_in_the_ending": 2, "outer_planes_before_relaxing": "Pb, Se₂ at 1.8 Å", "on_the_relaxed_bare_face": "each element's outermost atom lies at a depth of 0.0 Å for Pb and 1.3 Å for Se", "hse06_gap_eV": 0.15, "r2scan_rvv10_gap_without_spin_orbit_coupling_eV": 0.57, "spin_orbit_coupling_included": true, "bare_ionisation_energy_eV": 4.08, "bare_electron_affinity_eV": 3.93}, "film": {"formula": "Cu", "space_group": "Fm-3m", "lattice_lengths_A": [3.569, 3.569, 3.569], "face": "(111)", "cells_in_the_ending": 1, "outer_planes_before_relaxing": "Cu, Cu at 2.1 Å", "note": "The lattice lengths are the unstrained crystal's, and the bare levels the strained film's.", "bare_work_function_eV": 5.01}, "fit": "6 cells of Cu(111) on 2 of PbSe(111), with [1-21] along [1-10], in 32.7 Å² and 64 atoms; the film is strained by −0.6% and −0.6% in the plane and +0.4% along its normal", "values": {"electron_barrier_eV": null, "hole_barrier_eV": null, "work_of_separation_J_per_m2": 0.69, "shortest_distance_across_A": 2.71, "interface_dipole_eV": null}, "standard_errors": {"electron_barrier_eV": null, "hole_barrier_eV": null, "interface_dipole_eV": null}, "definitions": {"electron_barrier_eV": "The substrate's conduction edge less the Fermi level.", "hole_barrier_eV": "The Fermi level less the substrate's valence edge.", "work_of_separation_J_per_m2": "The energy to part the interface into two relaxed slabs, with the film still strained.", "shortest_distance_across_A": "The shortest distance between an atom of the substrate and one of the film.", "interface_dipole_eV": "How far joining raises the film's levels against the substrate's, from where a common vacuum level puts them.", "standard_errors": "Rough allowances for tied endings, a field in a slab, charge in r²SCAN's bands or a semimetal's gap on the k-mesh. They aren't statistical, and leave out the method's own error."}, "search": ["the learned potential PET-MAD, with D3's dispersion, relaxed 32 placings, and has a work of separation of 0.78 J/m² for this one", "PbSe(111) is made neutral by a partly filled outer plane, and ends, before relaxing and in 2 cells of its face, in Pb, Se₂ at 1.8 Å"], "other_endings": [], "bonding": "shortest distance across 2.71 Å (Cu–Pb, the film's atom first); contacts within 1.17 times their covalent radii and 0.7 Å of both atoms' shortest: Cu–Pb 9.2 per nm² at 2.71–3.20 Å", "structure": {"cell_A": [[-2.173, 3.763, 0.0], [-6.518, -3.763, 0.0], [0.0, 0.0, 50.4]], "symbols": "Pb Se Se Pb Pb Se Se Pb Pb Se Se Pb Pb Se Se Pb Pb Se Se Pb Pb Se Se Pb Pb Se Se Pb Cu Cu Cu Cu Cu Cu Cu Cu Cu Cu Cu Cu Cu Cu Cu Cu Cu Cu Cu Cu Cu Cu Cu Cu Cu Cu Cu Cu Cu Cu Cu Cu Cu Cu Cu Cu", "substrate_atoms": 28, "positions_from_the_learned_potential_A": [[-4.45, 2.45, 6.85], [-4.28, -2.46, 8.34], [-2.26, 1.2, 8.22], [-2.18, 3.75, 10.16], [-4.4, -0.03, 10.02], [-2.12, -1.22, 11.92], [-6.57, -1.28, 11.85], [-4.35, -2.51, 13.66], [-2.17, 1.25, 13.66], [-0.0, -0.0, 15.43], [-4.35, -0.0, 15.43], [-2.17, -1.25, 17.21], [-6.52, -1.25, 17.21], [-4.35, -2.51, 18.98], [-2.17, 1.25, 18.98], [-0.0, -0.0, 20.75], [-4.35, -0.0, 20.75], [-2.17, -1.25, 22.53], [-6.52, -1.25, 22.53], [-4.35, -2.51, 24.3], [-2.17, 1.25, 24.3], [-6.49, -3.74, 26.03], [-4.38, -0.01, 26.01], [-2.11, -1.21, 27.93], [-6.53, -1.26, 27.83], [-4.34, -2.5, 29.56], [-2.16, 1.27, 29.58], [-4.26, 0.04, 30.97], [-4.59, 0.81, 43.55], [-3.87, 2.06, 41.51], [-3.14, 0.81, 39.47], [-4.6, 0.81, 37.44], [-3.87, 2.07, 35.4], [-3.14, 0.82, 33.39], [-6.77, -0.45, 43.55], [-6.04, 0.81, 41.51], [-5.31, -0.44, 39.47], [-6.77, -0.45, 37.42], [-6.05, 0.82, 35.4], [-5.34, -0.45, 33.4], [-4.59, -1.7, 43.55], [-3.87, -0.45, 41.51], [-3.14, -1.7, 39.47], [-4.6, -1.7, 37.44], [-3.87, -0.44, 35.42], [-3.15, -1.7, 33.36], [-2.42, 2.06, 43.55], [-8.22, -0.45, 41.51], [-7.49, -1.7, 39.47], [-2.42, 2.06, 37.43], [-8.21, -0.45, 35.36], [-7.5, -1.71, 33.31], [-6.77, -2.96, 43.55], [-6.04, -1.7, 41.51], [-5.31, -2.95, 39.47], [-6.76, -2.96, 37.42], [-6.04, -1.71, 35.38], [-5.32, -2.96, 33.32], [-2.42, -0.45, 43.55], [-1.7, 0.81, 41.51], [-0.97, -0.44, 39.47], [-2.42, -0.44, 37.44], [-1.69, 0.81, 35.39], [-0.99, -0.45, 33.32]], "relaxed_positions_A": [[-4.45, 2.45, 6.85], [-4.28, -2.46, 8.34], [-2.26, 1.2, 8.22], [-2.18, 3.75, 10.16], [-4.4, -0.03, 10.02], [-2.12, -1.22, 11.92], [-6.57, -1.28, 11.85], [-4.35, -2.51, 13.66], [-2.17, 1.25, 13.66], [0.0, 0.0, 15.43], [-4.35, 0.0, 15.43], [-2.17, -1.25, 17.21], [-6.52, -1.25, 17.21], [-4.35, -2.51, 18.98], [-2.17, 1.25, 18.98], [0.0, 0.0, 20.75], [-4.35, 0.0, 20.75], [-2.17, -1.25, 22.53], [-6.52, -1.25, 22.53], [-4.35, -2.51, 24.3], [-2.17, 1.25, 24.3], [-6.51, -3.76, 26.08], [-4.36, -0.01, 26.08], [-2.08, -1.2, 27.96], [-6.5, -1.24, 27.76], [-4.39, -2.53, 29.6], [-2.15, 1.27, 29.67], [-4.3, 0.03, 30.91], [-4.6, 0.81, 43.54], [-3.88, 2.06, 41.5], [-3.15, 0.81, 39.46], [-4.61, 0.84, 37.42], [-3.87, 2.06, 35.35], [-3.13, 0.8, 33.34], [-6.78, -0.45, 43.54], [-6.05, 0.81, 41.5], [-5.32, -0.44, 39.46], [-6.78, -0.42, 37.41], [-6.05, 0.81, 35.36], [-5.32, -0.47, 33.36], [-4.6, -1.7, 43.54], [-3.88, -0.45, 41.5], [-3.15, -1.7, 39.46], [-4.62, -1.68, 37.42], [-3.87, -0.44, 35.38], [-3.13, -1.72, 33.33], [-2.43, 2.06, 43.54], [-8.22, -0.45, 41.5], [-7.5, -1.7, 39.46], [-2.44, 2.09, 37.41], [-8.21, -0.46, 35.34], [-7.49, -1.72, 33.28], [-6.78, -2.96, 43.54], [-6.05, -1.7, 41.5], [-5.32, -2.95, 39.46], [-6.78, -2.93, 37.4], [-6.05, -1.71, 35.35], [-5.32, -2.98, 33.29], [-2.43, -0.45, 43.54], [-1.71, 0.81, 41.5], [-0.98, -0.44, 39.46], [-2.43, -0.42, 37.42], [-1.69, 0.8, 35.35], [-0.97, -0.46, 33.29]], "largest_force_eV_per_A": 0.049}, "notes_on_the_results": {"warnings": ["PbSe's bare levels, and so the dipole, are those of its partly filled plane, and may be far from a real surface's. So may the line-up, where the crystals hardly bond.", "Spin–orbit coupling may close or invert PbSe's gap, so its edges may be out by a few tenths of an eV.", "The comparison with measurements had no search of the whole zone, and took every spin–orbit shift from r²SCAN, so it doesn't test how the edges of PbSe are found here."], "why_null": "Values of electron_barrier_eV, hole_barrier_eV and interface_dipole_eV that aren't known to be sound are left out."}, "run_times": ["structure search with the learned potential PET-MAD and D3 (64 atoms): 87 s on 16 vCPUs (AMD EPYC).", "r²SCAN+rVV10 potentials and edges of a bulk crystal in our DFT code (2 atoms): 4 s on 16 vCPUs (AMD EPYC).", "HSE06 band edges of a bulk crystal in our DFT code (2 atoms): 6 s on 16 vCPUs (AMD EPYC).", "r²SCAN+rVV10 relaxation of a slab in our DFT code, 3 runs (28 to 64 atoms): 33 to 159 s each on 16 vCPUs (AMD EPYC, Intel Xeon).", "r²SCAN+rVV10 single point of a slab in our DFT code, 3 runs (28 to 64 atoms): 22 to 285 s each on 16 vCPUs (AMD EPYC, Intel Xeon).", "HSE06 band edges of PbSe, at listed points and over the zone, in our DFT code (2 atoms): 9 s on 16 vCPUs (Intel Xeon).", "HSE06 band edges of PbSe over the zone, without and with spin–orbit coupling, each started from r²SCAN, in our DFT code (2 atoms): 41 s on 16 vCPUs (Intel Xeon)."]}